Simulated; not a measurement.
{"formula": "CmAt3", "space_group": "R-3", "property": "magnetic ground state among collinear orders", "method": {"name": "r²SCAN+rVV10", "program": "dft", "known_error": "On compounds of Ce, Yb and the actinides in our tests, it told rightly whether a magnet has a net moment or is an antiferromagnet in 29 of 41, and gave moments to 30 of 43 that have no magnetic order."}, "notes": ["The moments are spins alone, and a site's is that within a sphere whose radius is about 0.4 of its atom's shortest bond.", "The values with spin–orbit coupling rest on a further run, with no atom moved and the spins started along c. All the others leave it out.", "Nearly all the compounds of At and Cm from which the hull is built are copies of like elements' compounds, so a missing competing phase is likelier than usual.", "Spin–orbit coupling, left out unless a result names it, is strong in At. In our r²SCAN tests it raised four astatides' formation energies by 0.2 eV per At atom, lowered KAtF₄'s by as much, and narrowed the astatides' gaps by up to 0.9 eV.", "The gap in r²SCAN+rVV10 is typically 20 to 30% too narrow, by our tests.", "With spin–orbit coupling a gap in r²SCAN+rVV10 is usually too narrow, so it needn't be nearer the real one than the gap without."], "caution": "Some of these results are doubtful; see the notes after them.", "structure": {"cell": {"a": 7.752, "c": 21.478}, "sites": [["Cm", "6c", 0, 0, 0.1663], ["At", "18f", 0.001, 0.3366, 0.4136]], "relaxed_in": "r²SCAN+rVV10", "starting_structure": "a guess, made by putting other elements into another crystal's structure, with its cell estimated from like compounds, by learned potentials and a fit to DFT's volumes"}, "values": {"magnetic_order": "antiferromagnetic", "kind_of_order_is_decided_in_this_method": true, "net_moment_μB_per_formula_unit": 0.0, "site_moments_μB": {"Cm": [6.85, -6.85]}, "with_spin_orbit": {"sizes_of_spin_moments_μB": {"Cm": 6.69}}, "without_it_on_the_same_k_points": {"sizes_of_spin_moments_μB": {"Cm": 6.85}}, "list_of_orders": [{"order": "spins opposed in all of the Cm–Cm pairs at 4.47 Å and none at 7.15 Å", "energy_meV_per_magnetic_atom": -4.4}, {"order": "the ground state's order (spins opposed in all of the Cm–Cm pairs at 4.47 Å and all at 7.15 Å)", "energy_meV_per_magnetic_atom": -4.3}, {"order": "spins opposed in 2/3 of the Cm–Cm pairs at 4.47 Å and none at 7.15 Å", "energy_meV_per_magnetic_atom": -3.1}, {"order": "spins opposed in 2/3 of the Cm–Cm pairs at 4.47 Å and all at 7.15 Å", "energy_meV_per_magnetic_atom": -3.1}, {"order": "parallel spins", "energy_meV_per_magnetic_atom": 0}]}, "ground_state": {"method": "r²SCAN+rVV10", "program": "dft", "energy_above_hull_meV_per_atom": 6}, "notes_on_the_results": {"notes": ["By their coarse meshes of k-points, the list's energies can be several meV off.", "The crystal lies 6 meV per atom above another structure of this formula, one built by analogy with a form of CeI₃, in space group Cmcm.", "Spins are opposed in all of the Cm–Cm pairs at 4.48 Å. The spins form alternating (101) layers, 2.1 to 4.3 Å apart.", "This is the lowest state found from eight collinear starts. The list's distances and energies, per Cm, are from rougher runs with fewer k-points, on the structure relaxed from parallel spins. With the two compared states relaxed and with the full k-points, this state lies 4.4 meV per Cm below parallel spins. The list leaves out further states, from −1.7 up."]}}